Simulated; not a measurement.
{"material": "perovskite BaTiO₃ with 1 Nd for Ba and 1 Al for Ti in 8 formula units, with its cations in a quasi-random order, stress-free", "wanted": "its energy against competing phases", "series": ["perovskite ATiO₃ with 1 Nd for A and 1 Al for Ti in 8 formula units, with its cations in a quasi-random order, stress-free: A changes", "perovskite BaTiO₃ with 1 M for Ba and 1 Al for Ti in 8 formula units, with its cations in a quasi-random order, stress-free: M changes", "perovskite BaTiO₃ with n times 1 Nd for Ba and 1 Al for Ti, with its cations in a quasi-random order, stress-free: the share changes"], "method": "Plane-wave PAW DFT in VASP 6.6.1 (a patched build, r10), at 0 K and without spin, in a neutral periodic cell, Ba₇NdTi₇AlO₂₄. It has a cutoff of 600 eV, mostly the GW potentials, a correction for Pulay stress, and 8 k-points, moved a quarter of a step off Γ. The 4f shell of Nd is held in the core. Its cations' order is the one in that cell whose pair correlations are nearest to a random alloy's. The learned potential PET-MAD searched for distortions from 34 shaken starts, and PBEsol relaxed its lowest 3 minima and went on from the lowest. Each functional relaxed the atoms and the lattice itself, and went on downhill wherever a vibration at Γ was unstable, alone or with a strain, whose stiffness was taken from the learned potential. So only distortions with this cell's period were tried. Each other phase has its own search and relaxations, in a cell and on a k-mesh of its own. HSE06's energies are for the r²SCAN+rVV10 structures, as PBEsol's on a fine k-mesh plus the hybrid's change from it on a coarse one.", "definitions": "A formula unit is that of the undoped host, BaTiO₃, with its share of any added or missing atoms. Energies have no zero-point or thermal part, and no surfaces. A cell's framework is the bonds of the cations on Ti's sites, up to 1.3 times each one's mean length. The cell counts as its phase while it keeps most of the ideal framework's bonds, gains few others, and keeps roughly its shape, so it may be tilted, distorted, or rebuilt around a dopant. Coordinations are Hoppe's effective ones. Other compounds of these elements, which weren't tried, may lie lower.", "known_errors": ["These energies have no check against measurements for such oxides.", "In four cases, finer k-meshes moved these energies by up to 1.5 meV per formula unit (6% of that difference), and HSE06's by up to 4 meV (1% of that one).", "A doped cell is one arrangement, and not an average over them. So the arrangement, and the cell's shape, can decide the sign of a change, and of a trend with the share.", "The learned potential slightly favours polar forms. Of the first 135 cells that were searched again from another seed, two ended lower, by 1 and 4 meV per formula unit. "], "a_formula_unit_could_split_into": {"perovskite BaTiO₃": 0.875, "perovskite NdAlO₃": 0.125}, "its energy over the compounds into which it could split, in meV per formula unit": {"r²SCAN+rVV10": 120.1, "PBEsol": 104.8, "LDA": 100.1, "HSE06": 129.7, "methods_agree_on_the_sign": "yes"}, "each_phase_in_r²SCAN+rVV10": {"perovskite": {"space_group": "R3m", "a_b_c_A": [3.967, 3.967, 3.967], "volume_per_formula_unit_A3": 62.45, "mean_bond_A_and_coordination": {"Ba": [2.814, 11.9], "Nd": [2.657, 10.3], "Ti": [1.963, 5.6], "Al": [1.98, 6.0]}, "framework's_bonds": {"ideal": 48, "lost": 0, "new": 0}, "largest_shift_from_an_ideal_site_A": 0.29, "HSE06_gap_eV": 3.64}, "perovskite BaTiO₃": {"space_group": "R3m", "a_b_c_A": [4.005, 4.005, 4.007], "volume_per_formula_unit_A3": 64.27, "mean_bond_A_and_coordination": {"Ba": [2.829, 11.9], "Ti": [1.952, 5.1]}, "framework's_bonds": {"ideal": 24, "lost": 0, "new": 0}, "largest_shift_from_an_ideal_site_A": 0.19, "HSE06_gap_eV": 3.87}, "perovskite NdAlO₃": {"space_group": "R-3c", "a_b_c_A": [3.747, 3.747, 3.746], "volume_per_formula_unit_A3": 52.6, "mean_bond_A_and_coordination": {"Nd": [2.577, 10.2], "Al": [1.89, 6.0]}, "framework's_bonds": {"ideal": 24, "lost": 0, "new": 0}, "largest_shift_from_an_ideal_site_A": 0.25, "HSE06_gap_eV": 5.61}}, "run_times": ["a search with the learned potential PET-MAD, 3 runs (20 to 40 atoms): 71 to 170 s each on 16 vCPUs (AMD EPYC, Intel Xeon).", "PBEsol relaxation in VASP, 5 runs (40 atoms): 267 to 1,237 s each on 32 vCPUs (AMD EPYC, Intel Xeon).", "PBEsol forces on displaced atoms in VASP, 3 runs (40 atoms): 1,598 to 2,572 s each on 32 vCPUs (AMD EPYC, Intel Xeon).", "r²SCAN+rVV10 relaxation in VASP (40 atoms): 1,286 s on 32 vCPUs (AMD EPYC).", "PBEsol permittivity and Born charges by perturbation theory in VASP, 2 runs (40 atoms): 1,498 to 2,822 s each on 32 vCPUs (AMD EPYC, Intel Xeon).", "r²SCAN+rVV10 forces on displaced atoms in VASP, 2 runs (40 atoms): 1,043 to 1,212 s each on 32 vCPUs (AMD EPYC, Intel Xeon).", "r²SCAN+rVV10 relaxation under constant forces in VASP, 6 runs (40 atoms): 1,462 to 2,330 s each on 32 vCPUs (AMD EPYC, Intel Xeon).", "r²SCAN+rVV10 levels on a fine mesh in VASP (40 atoms): 1,272 s on 32 vCPUs (Intel Xeon).", "PBEsol relaxation under constant forces in VASP, 3 runs (40 atoms): 377 to 1,216 s each on 32 vCPUs (AMD EPYC).", "PBEsol levels on a fine mesh in VASP, 2 runs (40 atoms): 634 to 748 s each on 32 vCPUs (AMD EPYC).", "LDA relaxation in VASP (40 atoms): 447 s on 32 vCPUs (AMD EPYC).", "LDA forces on displaced atoms in VASP, 2 runs (40 atoms): 430 to 563 s each on 32 vCPUs (Intel Xeon).", "LDA permittivity and Born charges by perturbation theory in VASP (40 atoms): 1,475 s on 32 vCPUs (AMD EPYC).", "LDA relaxation under constant forces in VASP, 2 runs (40 atoms): 513 to 1,064 s each on 32 vCPUs (AMD EPYC).", "LDA levels on a fine mesh in VASP (40 atoms): 431 s on 32 vCPUs (AMD EPYC).", "HSE06 single point in VASP, 3 runs (20 to 40 atoms): 289 to 901 s each on 32 vCPUs (AMD EPYC).", "dielectric-dependent hybrid single point in VASP (40 atoms): 1,029 s on 32 vCPUs (AMD EPYC).", "PBEsol relaxation in VASP, 6 runs (20 atoms): 75 to 265 s each on 16 vCPUs (AMD EPYC, Intel Xeon).", "PBEsol forces on displaced atoms in VASP, 4 runs (20 atoms): 328 to 845 s each on 16 vCPUs (AMD EPYC).", "r²SCAN+rVV10 relaxation in VASP, 4 runs (20 atoms): 366 to 1,280 s each on 16 vCPUs (AMD EPYC).", "PBEsol permittivity and Born charges by perturbation theory in VASP, 2 runs (20 atoms): 369 to 1,120 s each on 16 vCPUs (AMD EPYC, Intel Xeon).", "r²SCAN+rVV10 forces on displaced atoms in VASP, 8 runs (20 atoms): 351 to 859 s each on 16 vCPUs (AMD EPYC).", "LDA relaxation in VASP, 3 runs (20 atoms): 174 to 432 s each on 16 vCPUs (AMD EPYC, Intel Xeon).", "LDA forces on displaced atoms in VASP, 4 runs (20 atoms): 147 to 547 s each on 16 vCPUs (AMD EPYC, Intel Xeon).", "PBEsol levels on a fine mesh in VASP, 2 runs (20 atoms): 79 to 291 s each on 16 vCPUs (AMD EPYC)."]}